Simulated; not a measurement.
{"formula": "CmAsO3", "space_group": "P2_1/m", "property": "Bader charges", "method": {"name": "r²SCAN, with Bader's analysis of the density", "program": "our DFT code", "known_error": "In our tests on over 100 crystals, our DFT code's and VASP's mean charges of an element differed by 0.01 e in the median, and by about 0.3 e at most, in perchlorates, where our DFT code's match a calculation with all the electrons."}, "notes": ["A Bader charge is not an oxidation state: in a salt it's usually smaller, and in an alloy it also counts how the atoms share the space.", "Our own script averages the atoms' charges, and gives any maximum of the density on a bond between two like atoms of a non-metal or metalloid to those atoms.", "The values leave out spin–orbit coupling.", "The remaining notes are on the crystal's structure and ground state.", "Nearly all the compounds of Cm from which the hull is built are copies of like elements' compounds, so a missing competing phase is likelier than usual.", "The gap in r²SCAN is typically 20 to 30% too narrow, by our tests.", "r²SCAN can choose the wrong magnetic order, or give one to a crystal that really has none."], "values": {"mean_charges_e": {"Cm": 2.2, "As": 1.71, "O": -1.3}, "mean_basin_volumes_Å3": {"Cm": 16.9, "As": 12.0, "O": 12.7}}, "structure": {"cell": {"a": 4.369, "b": 5.249, "c": 6.045, "beta": 104.97}, "sites": [["Cm", "2e", 0.1604, 0.25, 0.2977], ["As", "2e", 0.4175, 0.25, 0.8563], ["O", "2e", 0.8282, 0.25, 0.8817], ["O", "4f", 0.3016, 0.4986, 0.6547]], "relaxed_in": "r²SCAN", "starting_structure": "a guess, made by putting other elements into another crystal's structure, with its cell estimated from like compounds, by learned potentials and a fit to DFT's volumes"}, "ground_state": {"method": "r²SCAN", "program": "our DFT code", "energy_above_hull_meV_per_atom": 7, "magnetic_order": "antiferromagnetic"}, "run_times": {"this_property": ["Our DFT code, r²SCAN single point with Bader charges (10 atoms, 280 k-points, spin-polarised): 51 s on 16 vCPUs (Intel Xeon)."]}}